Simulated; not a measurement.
{"series": "Reactions with HI in the gas: protolysis, by its H–I, at a precursor's dmpd", "what_changes": "the precursor, which may be a fragment of one or the product of its earlier exchanges, and may never have been made", "about": "These values are gathered from the members' own records, and the series may have further members that aren't given here. A pair of members is compared in the methods that have both. The methods disagree on it if two put it in opposite orders, each by more than any stated margin, and it's otherwise too close to tell if one is within that margin. Signs are counted likewise. A percentage is null where the mean size is within the margin. Agreement between methods doesn't show that they're right.", "quantities": [{"quantity": "the reaction's enthalpy at 298 K, in kJ/mol", "methods_and_checks": ["Single points in def2-TZVPD in PySCF, on ωB97X-D3(BJ) structures (or in a few cases ωB97X-V's) that the learned potential OrbMol-v2 proposed, with harmonic thermal terms. Each is one reaction of free molecules in the gas, which was listed by rule, and the pair may react faster in another way. Against measurements on small molecules, ωB97M-V missed three of our five marks. Its reaction enthalpies are off by 7 kJ/mol on average (8%) in 27 cases with no transition metal, which passed, and by 20 (24%) in 14 with one, which missed. Its 16 rates of abstraction are off threefold on average, which passed. Its 12 other rates are off twentyfold, and their changes between like cases by 106%, which missed. The worst are its only two of transition metals: Ti(NMe2)4 with NH3 is ten million times too slow, for no known reason, and Fe(CO)4 with H2, which changes spin, 20,000 times too fast. Its 20 activation energies are off by 7 kJ/mol (42%), which missed. In that order CCSD(T), which lacks that Ti case, is off by 6%, 16%, elevenfold, eightfold and 21%. Four more cases have no calculated rate. Nearly all the rates are of silanes and germanes, and none is of Mo, W, Ru, Rh or Ir, nor of an exchange between centres, a silylation, an addition to an oxo or a transfer of O."], "members": [{"member": "Ru(EtCp)(dmpd) + HI → Ru(EtCp)I + Hdmpd (dmpd is 2,4-dimethylpentadienyl, C7H11) (EtCp is ethylcyclopentadienyl, C7H9)", "note": "Its own record has doubts.", "ωB97M-V": 88.3, "PW6B95-D3(BJ)": 78.7, "PBE0-D3(BJ)": 86.3, "r²SCAN-D4": 90.0}, {"member": "Ru(dmpd)2 + HI → Ru(dmpd)I + Hdmpd (dmpd is 2,4-dimethylpentadienyl, C7H11)", "ωB97M-V": 58.4, "PW6B95-D3(BJ)": 46.3, "PBE0-D3(BJ)": 48.8, "r²SCAN-D4": 51.5}], "agreement": {"margin": 4.0, "all methods": {"on_each_member's_sign": {"agree": 2, "disagree": 0}, "on_each_pair's_order": {"agree": 1, "disagree": 0}}, "PW6B95-D3(BJ) against ωB97M-V": {"on_each_member's_sign": {"agree": 2, "disagree": 0}, "on_each_pair's_order": {"agree": 1, "disagree": 0}, "mean_difference": -10.8, "mean_absolute_difference_as_percent_of_the_mean_size": 14.8, "mean_absolute_difference_in_changes_between_members_as_percent_of_their_mean_size": 8.4}, "PBE0-D3(BJ) against ωB97M-V": {"on_each_member's_sign": {"agree": 2, "disagree": 0}, "on_each_pair's_order": {"agree": 1, "disagree": 0}, "mean_difference": -5.8, "mean_absolute_difference_as_percent_of_the_mean_size": 7.9, "mean_absolute_difference_in_changes_between_members_as_percent_of_their_mean_size": 25.4}, "r²SCAN-D4 against ωB97M-V": {"on_each_member's_sign": {"agree": 2, "disagree": 0}, "on_each_pair's_order": {"agree": 1, "disagree": 0}, "mean_difference": -2.6, "mean_absolute_difference_as_percent_of_the_mean_size": 5.9, "mean_absolute_difference_in_changes_between_members_as_percent_of_their_mean_size": 28.8}}}, {"quantity": "the enthalpy of the fastest path's highest saddle over the free reactants at 298 K, in kJ/mol", "methods_and_checks": ["Single points in def2-TZVPD in PySCF, on ωB97X-D3(BJ) structures (or in a few cases ωB97X-V's) that the learned potential OrbMol-v2 proposed, with harmonic thermal terms. Each is one reaction of free molecules in the gas, which was listed by rule, and the pair may react faster in another way. Against measurements on small molecules, ωB97M-V missed three of our five marks. Its reaction enthalpies are off by 7 kJ/mol on average (8%) in 27 cases with no transition metal, which passed, and by 20 (24%) in 14 with one, which missed. Its 16 rates of abstraction are off threefold on average, which passed. Its 12 other rates are off twentyfold, and their changes between like cases by 106%, which missed. The worst are its only two of transition metals: Ti(NMe2)4 with NH3 is ten million times too slow, for no known reason, and Fe(CO)4 with H2, which changes spin, 20,000 times too fast. Its 20 activation energies are off by 7 kJ/mol (42%), which missed. In that order CCSD(T), which lacks that Ti case, is off by 6%, 16%, elevenfold, eightfold and 21%. Four more cases have no calculated rate. Nearly all the rates are of silanes and germanes, and none is of Mo, W, Ru, Rh or Ir, nor of an exchange between centres, a silylation, an addition to an oxo or a transfer of O."], "members": [{"member": "Ru(EtCp)(dmpd) + HI → Ru(EtCp)I + Hdmpd (dmpd is 2,4-dimethylpentadienyl, C7H11) (EtCp is ethylcyclopentadienyl, C7H9)", "note": "Its own record has doubts.", "ωB97M-V": 12.9, "PW6B95-D3(BJ)": 3.3, "PBE0-D3(BJ)": 6.7, "r²SCAN-D4": 5.4}, {"member": "Ru(dmpd)2 + HI → Ru(dmpd)I + Hdmpd (dmpd is 2,4-dimethylpentadienyl, C7H11)", "ωB97M-V": 9.8, "PW6B95-D3(BJ)": 0.9, "PBE0-D3(BJ)": 1.0, "r²SCAN-D4": -0.1}], "agreement": {"margin": 4.0, "all methods": {"on_each_member's_sign": {"agree": 0, "disagree": 0, "too_close_to_tell": 2}, "on_each_pair's_order": {"agree": 0, "disagree": 0, "too_close_to_tell": 1}}, "PW6B95-D3(BJ) against ωB97M-V": {"on_each_member's_sign": {"agree": 0, "disagree": 0, "too_close_to_tell": 2}, "on_each_pair's_order": {"agree": 0, "disagree": 0, "too_close_to_tell": 1}, "mean_difference": -9.25, "mean_absolute_difference_as_percent_of_the_mean_size": 81.5, "mean_absolute_difference_in_changes_between_members_as_percent_of_their_mean_size": null}, "PBE0-D3(BJ) against ωB97M-V": {"on_each_member's_sign": {"agree": 1, "disagree": 0, "too_close_to_tell": 1}, "on_each_pair's_order": {"agree": 0, "disagree": 0, "too_close_to_tell": 1}, "mean_difference": -7.5, "mean_absolute_difference_as_percent_of_the_mean_size": 66.1, "mean_absolute_difference_in_changes_between_members_as_percent_of_their_mean_size": null}, "r²SCAN-D4 against ωB97M-V": {"on_each_member's_sign": {"agree": 1, "disagree": 0, "too_close_to_tell": 1}, "on_each_pair's_order": {"agree": 0, "disagree": 0, "too_close_to_tell": 1}, "mean_difference": -8.7, "mean_absolute_difference_as_percent_of_the_mean_size": 76.7, "mean_absolute_difference_in_changes_between_members_as_percent_of_their_mean_size": null}}}]}